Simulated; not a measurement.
{"formula": "Ba2LuCmO6", "space_group": "Fm-3m", "property": "plasma frequency and Fermi velocity", "method": {"name": "r²SCAN", "program": "The DFT code and BoltzTraP2 26.3.1", "known_error": "In our tests on 28 metals, its plasma frequencies missed the measured ones by 13% in the median and were mostly too high, most of all in the magnets Fe and FeSn, at 1.7 and 2.6 times the measured."}, "notes": ["BoltzTraP2 interpolated the bands from 56 irreducible k-points. The sums over the Fermi surface are at 300 K, without spin–orbit coupling. The plasma frequency is Drude's, unscreened. All electrons are taken to have one mean free path λ, which isn't calculated. Correlations that make electrons heavier are left out.", "In reality an actinide's 5f bands are much changed by spin–orbit coupling and by correlation, which are left out, so these figures are only a rough guide wherever those bands reach the Fermi level.", "These are the figures of the magnetic order that is given, and can change much with that order.", "The remaining notes are on the crystal's structure and ground state.", "Nearly all the compounds of Cm from which the hull is built are copies of like elements' compounds, so a missing competing phase is likelier than usual.", "A partly filled 5f shell has several states in r²SCAN, and a calculation can end in one that is up to 0.1 eV per atom above the lowest, with another gap and another ranking of the magnetic orders.", "The ground state's moments on curium are the spins alone, without the orbital moments that spin–orbit coupling brings. The real moments on curium, and their order, may be quite different, or they may vanish.", "r²SCAN can choose the wrong magnetic order in a metal."], "caution": "The crystal's structure or ground state is in some doubt; see the notes after the results.", "values": {"plasma_frequency_eV": 2.44, "rms_fermi_velocity_1e5_m_per_s": 3.42, "resistivity_times_mean_free_path_1e-16_ohm_m2": 29.7, "spin_polarisation_of_current_percent": 100}, "structure": {"cell": {"a": 8.626}, "sites": [["Ba", "8c", 0.25, 0.25, 0.25], ["Lu", "4a", 0, 0, 0], ["Cm", "4b", 0.5, 0.5, 0.5], ["O", "24e", 0.251, 0, 0]], "relaxed_in": "r²SCAN", "starting_structure": "a guess, made by putting other elements into another crystal's structure, with its cell estimated from like compounds, by learned potentials and a fit to DFT's volumes"}, "ground_state": {"method": "r²SCAN", "program": "dft", "energy_above_hull_meV_per_atom": 10, "magnetic_order": "ferromagnetic", "kind_of_order_is_decided_in_this_method": false}, "notes_on_the_results": {"notes": ["The mean plasma frequency is 2.44 eV for the majority spin and 0.00 eV for the minority spin, which add in squares. In these sums the two spins have 0.31 and 0.00 states per eV and atom. With one relaxation time, the current's spin polarisation is 100%, in favour of the majority spin.", "The remaining notes are on the crystal's structure and ground state.", "The magnetic order is undecided, since the lowest states are too close to rank with confidence.", "r²SCAN puts the filled 5f levels of curium too high and the empty ones too low, which can close a gap, and then makes its magnetic order unreliable. Such salts are usually insulators, so the real crystal may well have a gap."]}, "run_times": {"this_property": ["r²SCAN single point with band energies (10 atoms, 8×8×8 k-mesh, bands at 29 k-points, spin-polarised): 88 s on 4 vCPUs (Intel Xeon).", "r²SCAN single point with band energies, 2 runs (10 atoms, 8×8×8 k-mesh, spin-polarised): 16 s (bands at 56 k-points) and 40 s (bands at 320 k-points) on 16 vCPUs (Intel Xeon).", "BoltzTraP2, band interpolation and Boltzmann transport, 2 runs (10 atoms, 3 bands): 3 s (56 irreducible k-points) and 4 s (29 irreducible k-points) on 4 vCPUs (AMD EPYC).", "Together these used 21 vCPU-minutes."]}}